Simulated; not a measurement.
{"material": "Im-3m Nb(110) on F-43m TiCoSb(110)", "family": "metals on semiconductors and insulators", "design": {"substrate": "TiCoSb", "film": "Nb", "fit": 1}, "method": "One abrupt interface between two stoichiometric slabs in vacuum, at 0 K, with the film strained to the substrate. Indices are on the axes of each space group's standard setting. Each crystal was relaxed beforehand in r²SCAN+rVV10 in VASP. The learned potential PET-MAD ranked its faces and endings, and with D3 chose the arrangement, and but for magnetic metals and some other magnets set the film's thinning and inner displacements and each slab's far face, which DFT holds as they are. r²SCAN+rVV10 in our DFT code (PAW, 480 eV, dipole correction) relaxed up to 6 Å on each side of the interface, and the same atoms of each slab alone, for up to three pairs of endings. The values are those of the pair with the highest work of separation less the cost of its two cuts, which is the potential's less what the bare slabs gain in DFT. Band edges are those of the unstrained bulk crystals in HSE06, plus any spin–orbit shift from r²SCAN in VASP, lined up by the atoms' potentials in each slab's middle, and followed to the interface along any field there.", "check_against_measurements": {"summary": "The barriers were compared with published measurements on 249 pairs, whatever face was measured and with a pair's two barriers related by its measured gap, and were 0.45 eV off for electrons and 0.53 for holes (root mean square), with the largest misses on wide gaps. Their differences between two substrates under one metal beat predicting none, though for electrons only narrowly without the gaps of over 5 eV, but those between two metals on one substrate didn't: they were 0.44 eV off against 0.38, though 70% of those measured at 0.2 eV or more had the right sign. The works were compared with those of 62 pairs, mostly from liquid drops on ceramics or glass and then raised by 28% (the median by which the solid metals' calculated surface energies exceed their liquids' measured surface tensions), and were 0.76 J/m² too high on average, most of all on nitrides, SiC and diamond, and their differences were worse than predicting none (1.04 against 0.54 J/m²). The dipole is unchecked. Where two metals' barriers were calculated to differ by 0.65 eV or more, the measured difference was typically a third of that, so a ranking of metals is the calculation's, and may not hold in real contacts. The 25 electron barriers that were calculated at 0.6 eV or less, with 1.5 eV or more for holes, were 0.5 eV too low on average. About a fifth of the library was added after this comparison: most of its magnets, ordered alloys and semimetals, every crystal of over 24 atoms, and those with Pr, Nd or a noble gas. Eleven electron barriers with those metals, seven of them Cr's, were then 0.77 eV off, or 0.43 without Cr on BN, which was 2.2 eV too low. Three more were stopped unfinished.", "properties": {"electron barrier": {"bar": "missed, with an error in a change of substrate of 0.63 eV, against a bar of 0.40 and 1.31 for predicting no change", "least_change_taken_as_resolved": "0.65 eV"}, "hole barrier": {"bar": "missed, with an error in a change of substrate of 0.80 eV, against a bar of 0.40 and 1.71 for predicting no change", "least_change_taken_as_resolved": "0.8 eV"}}, "failed": {"a barrier's change between two metals on one substrate": "an error of 0.44 eV, against a bar of 0.40 and 0.38 for predicting no change", "work of separation": "an error in a change of 1.04 J/m², against a bar of 0.45 and 0.54 for predicting no change"}}, "known_limit": "Against measurements of liquid metals on crystals with a gap, this method's works of separation did worse than predicting no change. They are those of ideal, clean faces, and can be many times the measured ones, above all on diamond, SiC and nitrides. Our DFT code often warns that a k-mesh, which is shifted off Γ, lacks the crystal's symmetry. For 107 bulk crystals with that warning, the HSE06 gaps were within 0.1 eV of VASP's. Its effect on the slabs is untested.", "warnings": ["Nothing tests how far the two crystals would react in time, or whether this interface could be grown. Other faces, endings or oxygen contents can give very different values."], "caution": "Some of these results are doubtful; see the notes after them.", "substrate": {"formula": "TiCoSb", "space_group": "F-43m", "lattice_lengths_A": [5.84, 5.84, 5.84], "face": "(110)", "cells_in_the_ending": 1, "outer_planes_before_relaxing": "TiCoSb, TiCoSb at 2.1 Å", "on_the_relaxed_bare_face": "each element's outermost atom lies at a depth of 0.0 Å for Sb, 0.4 Å for Ti and 0.4 Å for Co", "hse06_gap_eV": 1.4, "r2scan_rvv10_gap_without_spin_orbit_coupling_eV": 1.21, "spin_orbit_coupling_included": true, "bare_ionisation_energy_eV": 4.84, "bare_electron_affinity_eV": 3.44}, "film": {"formula": "Nb", "space_group": "Im-3m", "lattice_lengths_A": [3.294, 3.294, 3.294], "face": "(110)", "cells_in_the_ending": 1, "outer_planes_before_relaxing": "Nb, Nb at 2.3 Å", "note": "The lattice lengths are the unstrained crystal's, and the bare levels the strained film's.", "bare_work_function_eV": 4.61}, "fit": "6 cells of Nb(110) on 2 of TiCoSb(110), with [1-1-1] along [001], in 48.2 Å² and 96 atoms; the film is strained by +2.3% and +2.3% in the plane and −3.5% along its normal", "values": {"electron_barrier_eV": 0.53, "hole_barrier_eV": 0.87, "work_of_separation_J_per_m2": 3.61, "shortest_distance_across_A": 2.56, "interface_dipole_eV": 0.64}, "standard_errors": {}, "definitions": {"electron_barrier_eV": "The substrate's conduction edge less the Fermi level.", "hole_barrier_eV": "The Fermi level less the substrate's valence edge.", "work_of_separation_J_per_m2": "The energy to part the interface into two relaxed slabs, with the film still strained.", "shortest_distance_across_A": "The shortest distance between an atom of the substrate and one of the film.", "interface_dipole_eV": "How far joining raises the film's levels against the substrate's, from where a common vacuum level puts them."}, "search": ["the learned potential PET-MAD, with D3's dispersion, relaxed 32 placings, and has a work of separation of 3.72 J/m² for this one", "TiCoSb ends, before relaxing and in one cell of its face, in TiCoSb, TiCoSb at 2.1 Å"], "other_endings": [], "bonding": "shortest distance across 2.56 Å (Nb–Co, the film's atom first); contacts within 1.17 times their covalent radii and 0.7 Å of both atoms' shortest: Nb–Co 12.4 per nm² at 2.56–3.31 Å, Nb–Ti 10.4 per nm² at 2.71–3.26 Å, Nb–Sb 12.4 per nm² at 2.82–3.29 Å", "structure": {"cell_A": [[0.0, 5.84, 0.0], [-8.258, 0.0, 0.0], [0.0, 0.0, 46.08]], "symbols": "Ti Co Sb Ti Co Sb Ti Co Sb Ti Co Sb Ti Co Sb Ti Co Sb Ti Co Sb Ti Co Sb Ti Co Sb Ti Co Sb Ti Co Sb Ti Co Sb Ti Co Sb Ti Co Sb Ti Co Sb Ti Co Sb Ti Co Sb Ti Co Sb Ti Co Sb Ti Co Sb Ti Co Sb Ti Co Sb Nb Nb Nb Nb Nb Nb Nb Nb Nb Nb Nb Nb Nb Nb Nb Nb Nb Nb Nb Nb Nb Nb Nb Nb Nb Nb Nb Nb Nb Nb", "substrate_atoms": 66, "positions_from_the_learned_potential_A": [[-4.13, 5.75, 7.33], [-2.07, 4.3, 7.37], [-4.13, 2.81, 7.02], [-2.06, 2.92, 9.18], [-4.13, 1.41, 9.25], [-2.07, 5.84, 9.29], [-4.13, 5.83, 11.32], [-2.07, 4.37, 11.34], [-4.13, 2.91, 11.28], [-2.06, 2.92, 13.36], [-4.13, 1.46, 13.36], [-2.06, 0.0, 13.36], [-4.13, 0.0, 15.42], [-2.06, 4.38, 15.42], [-4.13, 2.92, 15.42], [-2.06, 2.92, 17.49], [-4.13, 1.46, 17.49], [-2.06, 0.0, 17.49], [-4.13, 0.0, 19.55], [-2.06, 4.38, 19.55], [-4.13, 2.92, 19.55], [-2.06, 2.92, 21.62], [-4.13, 1.46, 21.62], [-2.06, 0.0, 21.62], [-4.12, 0.01, 23.67], [-2.07, 4.37, 23.67], [-4.13, 2.93, 23.66], [-2.06, 2.93, 25.72], [-4.13, 1.48, 25.7], [-2.08, 5.83, 25.73], [-4.15, 0.02, 27.76], [-2.06, 4.43, 27.86], [-4.14, 2.88, 27.81], [-0.0, 5.75, 7.33], [-6.2, 4.3, 7.37], [-0.0, 2.81, 7.02], [-6.19, 2.92, 9.18], [-0.0, 1.41, 9.25], [-6.2, 5.84, 9.29], [-8.26, 5.83, 11.32], [-6.2, 4.37, 11.34], [-0.0, 2.91, 11.28], [-6.19, 2.92, 13.36], [0.0, 1.46, 13.36], [-6.19, 0.0, 13.36], [0.0, 0.0, 15.42], [-6.19, 4.38, 15.42], [0.0, 2.92, 15.42], [-6.19, 2.92, 17.49], [0.0, 1.46, 17.49], [-6.19, 0.0, 17.49], [0.0, 0.0, 19.55], [-6.19, 4.38, 19.55], [0.0, 2.92, 19.55], [-6.19, 2.92, 21.62], [0.0, 1.46, 21.62], [-6.19, 0.0, 21.62], [-0.0, 0.0, 23.67], [-6.19, 4.37, 23.67], [-0.0, 2.93, 23.66], [-6.2, 2.91, 25.73], [-8.26, 1.43, 25.67], [-6.18, 5.82, 25.71], [-8.22, 5.63, 27.68], [-6.2, 4.37, 27.85], [-0.05, 2.71, 27.79], [-1.09, 3.7, 39.06], [-2.46, 2.73, 36.91], [-1.08, 3.7, 34.63], [-2.46, 2.73, 32.4], [-1.13, 3.82, 30.17], [-3.84, 4.67, 39.06], [-5.22, 3.7, 36.91], [-3.84, 4.67, 34.63], [-5.23, 3.7, 32.37], [-3.87, 4.61, 30.15], [-6.59, 5.64, 39.06], [-7.97, 4.67, 36.91], [-6.59, 5.65, 34.63], [-7.95, 4.69, 32.35], [-6.54, 5.72, 30.12], [-1.09, 0.78, 39.06], [-2.46, 5.65, 36.91], [-1.08, 0.78, 34.63], [-2.44, 5.64, 32.39], [-1.1, 0.8, 30.05], [-3.84, 1.75, 39.06], [-5.22, 0.78, 36.91], [-3.84, 1.75, 34.63], [-5.25, 0.77, 32.41], [-3.87, 1.61, 30.3], [-6.59, 2.72, 39.06], [-7.97, 1.75, 36.91], [-6.59, 2.73, 34.63], [-7.98, 1.77, 32.32], [-6.54, 2.8, 30.01]], "relaxed_positions_A": [[-4.13, 5.75, 7.33], [-2.07, 4.3, 7.37], [-4.13, 2.81, 7.02], [-2.06, 2.92, 9.18], [-4.13, 1.41, 9.25], [-2.07, 5.84, 9.29], [-4.13, 5.83, 11.32], [-2.07, 4.37, 11.34], [-4.13, 2.91, 11.28], [-2.06, 2.92, 13.36], [-4.13, 1.46, 13.36], [-2.06, 0.0, 13.36], [-4.13, 0.0, 15.42], [-2.06, 4.38, 15.42], [-4.13, 2.92, 15.42], [-2.06, 2.92, 17.49], [-4.13, 1.46, 17.49], [-2.06, 0.0, 17.49], [-4.13, 0.0, 19.55], [-2.06, 4.38, 19.55], [-4.13, 2.92, 19.55], [-2.06, 2.92, 21.62], [-4.13, 1.46, 21.62], [-2.06, 0.0, 21.62], [-4.13, 0.01, 23.68], [-2.07, 4.38, 23.69], [-4.13, 2.93, 23.67], [-2.07, 2.94, 25.73], [-4.13, 1.48, 25.72], [-2.08, 5.85, 25.75], [-4.14, 0.04, 27.8], [-2.05, 4.45, 27.91], [-4.14, 2.9, 27.82], [-0.0, 5.75, 7.33], [-6.2, 4.3, 7.37], [-0.0, 2.81, 7.02], [-6.19, 2.92, 9.18], [-0.0, 1.41, 9.25], [-6.2, 5.84, 9.29], [-8.26, 5.83, 11.32], [-6.2, 4.37, 11.34], [-0.0, 2.91, 11.28], [-6.19, 2.92, 13.36], [0.0, 1.46, 13.36], [-6.19, 0.0, 13.36], [0.0, 0.0, 15.42], [-6.19, 4.38, 15.42], [0.0, 2.92, 15.42], [-6.19, 2.92, 17.49], [0.0, 1.46, 17.49], [-6.19, 0.0, 17.49], [0.0, 0.0, 19.55], [-6.19, 4.38, 19.55], [0.0, 2.92, 19.55], [-6.19, 2.92, 21.62], [0.0, 1.46, 21.62], [-6.19, 0.0, 21.62], [0.0, 0.0, 23.69], [-6.19, 4.38, 23.69], [0.0, 2.93, 23.67], [-6.2, 2.91, 25.74], [-8.25, 1.44, 25.69], [-6.17, 5.83, 25.75], [-8.22, 5.63, 27.72], [-6.22, 4.39, 27.91], [-0.05, 2.72, 27.82], [-1.1, 3.68, 39.09], [-2.47, 2.72, 36.94], [-1.09, 3.69, 34.66], [-2.45, 2.72, 32.45], [-1.08, 3.85, 30.2], [-3.85, 4.66, 39.09], [-5.23, 3.69, 36.94], [-3.85, 4.66, 34.66], [-5.24, 3.69, 32.44], [-3.84, 4.64, 30.19], [-6.61, 5.63, 39.09], [-7.98, 4.66, 36.94], [-6.6, 5.64, 34.66], [-7.96, 4.69, 32.43], [-6.55, 5.7, 30.18], [-1.1, 0.76, 39.09], [-2.47, 5.64, 36.94], [-1.09, 0.77, 34.66], [-2.45, 5.64, 32.45], [-1.12, 0.8, 30.07], [-3.85, 1.74, 39.09], [-5.23, 0.77, 36.94], [-3.85, 1.74, 34.66], [-5.24, 0.76, 32.48], [-3.91, 1.62, 30.32], [-6.61, 2.71, 39.09], [-7.98, 1.74, 36.94], [-6.6, 2.72, 34.66], [-7.97, 1.77, 32.4], [-6.53, 2.78, 30.08]], "largest_force_eV_per_A": 0.073}, "notes_on_the_results": {"warnings": ["The slab of TiCoSb carries a field, by which its levels are put 0.15 eV lower at the interface than in its middle. The values are less sure for that.", "Alone, the slab of TiCoSb has states deep in its gap, as a face that isn't fully reconstructed does. Its bare levels, the dipole and the work may therefore be far from a real surface's, and so may the line-up where the crystals hardly bond."]}, "run_times": ["structure search with the learned potential PET-MAD and D3 (96 atoms): 189 s on 16 vCPUs (AMD EPYC).", "r²SCAN+rVV10 potentials and edges of a bulk crystal in our DFT code (3 atoms): 10 s on 16 vCPUs (Intel Xeon).", "HSE06 band edges of a bulk crystal in our DFT code (3 atoms): 9 s on 16 vCPUs (AMD EPYC).", "r²SCAN+rVV10 relaxation of a slab in our DFT code, 3 runs (30 to 96 atoms): 22 to 385 s each on 16 vCPUs (AMD EPYC, Intel Xeon).", "r²SCAN+rVV10 single point of a slab in our DFT code, 3 runs (30 to 96 atoms): 33 to 670 s each on 16 vCPUs (AMD EPYC, Intel Xeon)."]}